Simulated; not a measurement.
{"property": "binding of a point defect to a dislocation", "host": "Nb", "host_structure": "bcc", "dislocation": "1/2⟨111⟩ screw dislocation", "burgers_vector": "1/2⟨111⟩, 2.83 Å long", "line": "⟨111⟩", "defect": "Sc in place of Nb", "series": ["Substitutes for Nb, and its vacancy, at the 1/2⟨111⟩ screw dislocation in Nb, by defect", "Sc in place of Nb at the dislocations of Nb, by dislocation", "Substitutional Sc at the 1/2⟨111⟩ screw dislocation in bcc elements, by host"], "definition": "The defect's energy in the perfect crystal less that at its best place found at the core, each over the same cell without it, so that a positive value means attraction. The defect is defined by the atoms added and removed, and may take any shape.", "cell": "A periodic cell of 405 atoms, 8.5 Å long along the line, has two straight dislocations of opposite sign. Each lies 20 Å from the nearest other, and the cell was strained to cancel its mean normal stresses across the line, which leaves shear stresses of up to 0.1 GPa. One dislocation takes the defect.", "method": "Plane-wave PAW DFT in our DFT code, at 0 K, with no vibrations or spin–orbit coupling. Every run has a cutoff of 330 eV (the middle of its fade, and below the program's default for many elements) and Gaussian smearing of 0.25 eV. PBEsol relaxed the structures, at its own lattice. The values in r²SCAN and RPBE are single points on those, scaled to each one's own volume. Each supercell's energy follows our DFT code's search for lower electronic states, magnetic ones included. The reference is a perfect supercell of 216 atoms with the same length along the line. Forces are under 0.02 eV/Å, with the atoms over 11 Å across the line from the defect held, on a 1×1×2 k-mesh that is shifted by a quarter step. Half-shifted meshes of 2×2×7 and 3×3×7 in the two cells, run from the same moments with no new search, change PBEsol's binding by +0.02 eV, which is added to each method's value. They also decide between places within 0.08 eV.", "search": "At the core the learned potential PET-MAD made 31 relaxations, from unlike sites and from random leaps. DFT relaxed 5 structures: the lowest of those and some sites picked for their strain or bonding. The perfect crystal was searched likewise, with 1 in DFT.", "known_errors": "This kind of calculation narrowly missed its check against measurements. r²SCAN gave 9 of 13 bindings within a factor of 1.5 (median error 18%), while H in Al, N in Fe, O in Ta and Ag in Al were 36 to 70% too weak. Differences between like cases had 13 of 16 signs right, but a median error of 53%, where 50% was allowed. That covers only the hosts Al, Fe, Ni, Cu, Ag, Ta and W. In a test with embedded-atom potentials, this cell bound a vacancy 1% more strongly in W and 7% more strongly in Fe than a cell over twice as wide. In 5 DFT repeats, a line at least half as long again changed the binding by 0.015 eV (3%) on average. In 11 random cases, a search twice as wide and from another seed changed none by over 0.03 eV (3%). On nine bindings in Al, Cu, Mo and W, eight of them in smaller cells, r²SCAN in VASP differed by 0.012 eV (2%) on average, and by at most 0.035 eV (9%). On 27 in Al, Nb and Ta it differed by 0.029 eV (4%) on average, and most for Fe, whose moments differed too: by 0.12 eV (14%) in Ta, and by 0.23 eV in Nb, where our DFT code found no binding. In 58 tests of r²SCAN, PBEsol and RPBE on small cells, these settings gave forces within 0.5% of those at 600 eV with the default cores.", "binding_energy_eV": {"PBEsol": 0.26, "r²SCAN": 0.21, "RPBE": 0.22}, "agreement": "All find attraction. They span 0.05 eV, or 22% of their mean size.", "by_place": {"about": "PBEsol's binding at each unlike place that it relaxed, on the relaxations' mesh, plus the finer meshes' change of the best place's binding. So the other rows can be 0.1 eV off.", "columns": ["x from the core's middle (Å)", "y", "the clean site's volume (% over the crystal's)", "nearest atoms", "binding (eV)"], "rows": [[-1.2, -0.6, 2.8, "12 Nb at 2.81–3.37 Å", 0.26], [-2.5, 1.8, 0.8, "12 Nb at 2.82–3.32 Å", 0.16], [9.7, -9.7, 0.1, "14 Nb at 2.89–3.28 Å", 0.04, "between the dislocations"], [-5.3, -2.9, 0.3, "14 Nb at 2.85–3.37 Å", 0.03], [1.5, 8.8, -0.6, "14 Nb at 2.82–3.34 Å", -0.01]]}, "structures_in_PBEsol": {"about": "Of the main states. Atoms are given in Å from the guest, with z along the line, and at the core y normal to {110}. The crystal's nearest neighbours are 2.83 Å apart. A Löwdin charge depends on its basis, and suits only a comparison of the two places.", "clean_core": {"atoms_unlike_the_crystal's_by_common_neighbour_analysis_in_2.83_ang_of_line": {"other": 3}}, "at_the_core": {"ang_from_the_core's_middle": 1.3, "clean_site's_Voronoi_volume_percent_over_the_crystal's": 2.8, "nearest_atoms": "12 Nb at 2.81–3.37 Å", "ang_off_its_site": 0.0, "host_atoms_that_moved_over_0.3_bonds": 0, "Lowdin_charge_e": 0.28, "moment_added_to_the_cell_muB": 0.0, "atoms": ["Sc 0.00 0.00 0.00", "Nb 1.41 -2.39 -0.46", "Nb -1.37 2.42 0.42", "Nb 1.37 2.38 0.89", "Nb -0.03 0.03 -2.90", "Nb 0.01 -0.04 2.90", "Nb 2.75 -0.01 -0.95", "Nb -1.39 -2.33 1.12", "Nb -2.73 0.03 -1.14", "Nb -1.38 -2.29 -1.74", "Nb -2.70 0.02 1.71", "Nb 2.75 0.01 1.90", "Nb 1.38 2.36 -1.96", "Nb 1.39 -2.35 2.39", "Nb -1.35 2.39 -2.42", "Nb -1.33 2.35 3.25", "Nb 1.36 -2.32 -3.28"]}, "in_the_perfect_crystal": {"nearest_atoms": "14 Nb at 2.89–3.27 Å", "ang_off_its_site": 0.0, "host_atoms_that_moved_over_0.3_bonds": 0, "Lowdin_charge_e": 0.32, "moment_added_to_the_cell_muB": 0.0, "atoms": ["Sc 0.00 0.00 0.00", "Nb 0.00 0.00 -2.89", "Nb 0.00 0.00 2.89", "Nb -2.74 0.00 -0.96", "Nb 1.37 -2.37 -0.96", "Nb 2.74 0.00 0.96", "Nb -1.37 2.37 0.96", "Nb -1.37 -2.37 0.97", "Nb 1.37 2.38 -0.97", "Nb 2.66 0.00 -1.88", "Nb -2.66 0.00 1.88", "Nb -1.33 -2.31 -1.88", "Nb 1.34 -2.31 1.88", "Nb -1.33 2.31 -1.88", "Nb 1.34 2.31 1.88"]}}, "run_times": ["PBEsol relaxation of the host alone in the dipole's cell, with a search for lower electronic states, in our DFT code (405 atoms): 86 s on one H200.", "a search of a defect's sites and shapes, with the learned potential PET-MAD, 2 runs (216 to 405 atoms): 80 to 93 s each on 16 vCPUs (AMD EPYC).", "PBEsol relaxation of the defect in the dipole's cell, with a search for lower electronic states, in our DFT code, 5 runs (405 atoms): 80 to 93 s each on one H100.", "PBEsol single point of the host alone in the dipole's cell, on a finer mesh, in our DFT code (405 atoms): 27 s on one H200.", "PBEsol single point of the defect in the dipole's cell, on a finer mesh, in our DFT code (405 atoms): 32 s on one H100.", "r²SCAN single point of the defect in the dipole's cell, with a search for lower electronic states, in our DFT code (405 atoms): 148 s on one H100.", "r²SCAN single point of the host alone in the dipole's cell, with a search for lower electronic states, in our DFT code (405 atoms): 124 s on one H100.", "RPBE single point of the defect in the dipole's cell, with a search for lower electronic states, in our DFT code (405 atoms): 76 s on one H100.", "RPBE single point of the host alone in the dipole's cell, with a search for lower electronic states, in our DFT code (405 atoms): 76 s on one H200.", "PBEsol relaxation of the host alone in the perfect supercell, with a search for lower electronic states, in our DFT code (216 atoms): 707 s on 16 vCPUs (AMD EPYC).", "PBEsol relaxation of the defect in the perfect supercell, with a search for lower electronic states, in our DFT code (216 atoms): 34 s on one H100.", "PBEsol single point of the host alone in the perfect supercell, on a finer mesh, in our DFT code (216 atoms): 22 s on one H200.", "PBEsol single point of the defect in the perfect supercell, on a finer mesh, in our DFT code (216 atoms): 21 s on one H100.", "r²SCAN single point of the defect in the perfect supercell, with a search for lower electronic states, in our DFT code (216 atoms): 44 s on one H100.", "r²SCAN single point of the host alone in the perfect supercell, with a search for lower electronic states, in our DFT code (216 atoms): 1,597 s on 16 vCPUs (AMD EPYC).", "RPBE single point of the defect in the perfect supercell, with a search for lower electronic states, in our DFT code (216 atoms): 27 s on one H100.", "RPBE single point of the host alone in the perfect supercell, with a search for lower electronic states, in our DFT code (216 atoms): 891 s on 16 vCPUs (AMD EPYC)."]}